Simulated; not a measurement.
{"formula": "Ra3ThS7", "space_group": "Imm2", "property": "band gap", "method": {"name": "HSE06, without phonons or spin–orbit coupling, but for the values that name the coupling", "program": "dft", "known_error": "In our tests on 150 semiconductors to which it gave 1 to 4 eV, HSE06 missed the measured gap by 0.3 eV on average, and was up to about 1 eV too narrow in ionic ones."}, "notes": ["HSE06's band edges were sought on its k-mesh, at points where the ground state's bands lie at or near their edges, and where its own levels pointed to a narrower gap. So a place that symmetry doesn't fix is usually taken from those bands, and is only rough.", "The change that spin–orbit coupling makes to the gap is from HSE06 made self-consistent with it.", "Coordinates of k are in the reciprocal axes of the conventional cell.", "The remaining notes are on the crystal's structure and ground state.", "Nearly all the compounds of Ra from which the hull is built are copies of like elements' compounds, so a missing competing phase is likelier than usual."], "structure": {"cell": {"a": 5.674, "b": 12.329, "c": 9.359}, "sites": [["Ra", "2a", 0, 0, 0], ["Ra", "4d", 0, 0.2583, 0.2984], ["Th", "2b", 0, 0.5, 0.9158], ["S", "2a", 0, 0, 0.3581], ["S", "4c", 0.315, 0, 0.703], ["S", "4d", 0, 0.2723, 0.955], ["S", "4d", 0, 0.4146, 0.6227]], "relaxed_in": "r²SCAN+rVV10", "starting_structure": "a guess, made by putting other elements into another crystal's structure, with its cell estimated from like compounds, by learned potentials and a fit to DFT's volumes"}, "values": {"band_gap_eV": 2.92, "gap_type": "indirect", "valence_top_at": "zone-boundary point k = (0, 1, 0)", "conduction_bottom_at": "zone-boundary point k = (0.5, 0.5, 0)", "least_direct_gap_eV": 3.05, "least_direct_gap_at": "near k = (0.5, 0, 0)", "band_gap_with_spin_orbit_eV": 2.88, "least_direct_gap_with_spin_orbit_eV": 3.02}, "ground_state": {"method": "r²SCAN+rVV10", "program": "dft", "energy_above_hull_meV_per_atom": 10, "band_gap_eV": 2.09, "band_gap_with_spin_orbit_eV": 2.07, "magnetic_order": "none"}, "run_times": {"this_property": ["HSE06 single point with band energies (11 atoms, 45 k-points, bands at 7 k-points): 27 s on 32 vCPUs (AMD EPYC).", "HSE06 single point with band energies (11 atoms, 16 k-points, bands at 1 k-point): 17 s on 16 vCPUs (Intel Xeon).", "HSE06+SOC single point with band energies (11 atoms, 16 k-points, bands at 1 k-point): 5.4 min on 32 vCPUs (Intel Xeon).", "Together these used 3.2 vCPU-hours."]}}